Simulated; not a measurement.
{"formula": "Sr5Cu2N4", "space_group": "P4/ncc", "property": "effective masses", "method": {"name": "r²SCAN without spin–orbit coupling or phonons, as the bare bands' conductivity masses, averaged over each edge's carriers at 300 K", "program": "The DFT code and BoltzTraP2 26.3.1"}, "notes": ["A carrier's mass is the harmonic mean over directions.", "The distance to the next band is the least at one k-point, among the states within 0.1 eV of the edge.", "Spin–orbit coupling splits a degenerate valence top, and can make the holes' density-of-states mass lighter.", "Coordinates of k are in the reciprocal axes of the conventional cell."], "caution": "Some of these results are doubtful; see the notes after them.", "structure": {"origin_choice": 2, "cell": {"a": 8.604, "c": 12.569}, "sites": [["Sr", "4c", 0.25, 0.25, 0.1453], ["Sr", "16g", 0.0765, 0.6329, 0.0942], ["Cu", "8f", 0.0923, 0.9077, 0.25], ["N", "16g", 0.0504, 0.6402, 0.8907]], "relaxed_in": "r²SCAN", "starting_structure": "a guess, made by putting other elements into another crystal's structure, and relaxing or resizing it with learned potentials"}, "values": {"electron_mass_mₑ": 0.68, "electron_masses_by_direction_mₑ": {"in the ab plane": 0.6, "along c": 0.92}, "electron_density_of_states_mass_mₑ": 0.66, "effective_density_of_conduction_states_at_300_K_per_cm3": 1.3e+19, "conduction_bottom_at": "Γ", "distance_to_the_next_conduction_band_eV": 0.22, "hole_mass_mₑ": 12, "hole_masses_by_direction_mₑ": {"in the ab plane": 10, "along c": 17}, "hole_density_of_states_mass_mₑ": 19, "effective_density_of_valence_states_at_300_K_per_cm3": 2.1e+21, "valence_top_at": "Γ", "distance_to_the_next_valence_band_eV": 0.0}, "ground_state": {"method": "r²SCAN", "program": "dft", "energy_above_hull_meV_per_atom": 9, "magnetic_order": "none"}, "notes_on_the_results": {"notes": ["Two bands meet at the valence top, to within 5 meV.", "With spin–orbit coupling the valence top is at a point near k = (0, 0, 0.17), so the holes' masses may differ from these.", "The gap of these bands, 0.19 eV, is well under HSE06's with spin–orbit coupling, 0.75, so their edges may be other states than the real ones, or have other shapes.", "The remaining notes are on the crystal's structure and ground state.", "In r²SCAN, a gap as narrow as this crystal's is often half the real one, or less."], "on_the_method": {"known_error": "We have no test on bands as narrow as its holes', whose masses depend strongly on the functional, and whose real carriers often hop as small polarons."}}, "run_times": {"this_property": ["r²SCAN single point with band energies, 7 runs (44 atoms, 36 k-points): from 15 s (bands at 1 k-point) to 2.4 min (bands at 320 k-points) on 16 vCPUs (AMD EPYC), summing to 8.9 min.", "BoltzTraP2, band interpolation and Boltzmann transport (44 atoms, 17 bands, 229 irreducible k-points): 6 s on 4 vCPUs (AMD EPYC).", "Together these used 2.4 vCPU-hours."]}}